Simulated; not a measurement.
{"material": "Fd-3m Si(100) on F-43m CdSe(100)", "family": "junctions of semiconductors and insulators", "design": {"substrate": "CdSe F-43m", "film": "Si", "fit": 1}, "method": "One abrupt interface between two stoichiometric slabs in vacuum, at 0 K, with the film strained to the substrate. Indices are on the axes of each space group's standard setting. Each crystal was relaxed beforehand in r²SCAN+rVV10 in VASP. The learned potential PET-MAD ranked its faces and endings, and with D3 chose the arrangement, and but for magnetic metals and some other magnets set the film's thinning and inner displacements and each slab's far face, which DFT holds as they are. r²SCAN+rVV10 in our DFT code (PAW, 480 eV, dipole correction) relaxed up to 6 Å on each side of the interface, and the same atoms of each slab alone, for up to three pairs of endings. The values are those of the pair with the highest work of separation less the cost of its two cuts, which is the potential's less what the bare slabs gain in DFT. Band edges are those of the unstrained bulk crystals in HSE06, plus any spin–orbit shift from r²SCAN in VASP, lined up by the atoms' potentials in each slab's middle, and followed to the interface along any field there.", "check_against_measurements": {"summary": "The valence offsets were compared with published measurements on 103 pairs, whatever face was measured, and the conduction offsets on 40, many of them derived from measured gaps. They were 0.91 and 0.93 eV off (root mean square). Half of the valence offsets were within 0.38 eV, but 19 missed by over 1 eV, and the worst by 3.9 eV. Sorted afterwards, those with a face that is said to be made neutral by a partly filled plane, or with a warning of a field, did no better than predicting no change, and those with a gap of over 6 eV were about 1.2 eV off. The work and the dipole are unchecked. About a fifth of the library was added after this comparison: most of its magnets, ordered alloys and semimetals, every crystal of over 24 atoms, and those with Pr, Nd or a noble gas.", "properties": {"valence offset": {"bar": "missed, with a mean error in a change of 0.92 eV, against a bar of 0.35 and 1.76 for predicting no change", "least_change_taken_as_resolved": "0.95 eV"}, "conduction offset": {"bar": "missed, with a mean error in a change of 0.70 eV, against a bar of 0.35 and 1.42 for predicting no change", "least_change_taken_as_resolved": "0.95 eV"}}}, "known_limit": "Our DFT code often warns that a k-mesh, which is shifted off Γ, lacks the crystal's symmetry. For 107 bulk crystals with that warning, the HSE06 gaps were within 0.1 eV of VASP's. Its effect on the slabs is untested.", "warnings": ["Nothing tests how far the two crystals would react in time, or whether this interface could be grown. Other faces, endings or oxygen contents can give very different values."], "caution": "Some of these results are doubtful; see the notes after them.", "substrate": {"formula": "CdSe", "space_group": "F-43m", "lattice_lengths_A": [6.111, 6.111, 6.111], "face": "(100)", "cells_in_the_ending": 2, "outer_planes_before_relaxing": "Se, Cd₂ at 1.5 Å", "on_the_relaxed_bare_face": "each element's outermost atom lies at a depth of 0.0 Å for Se and 1.1 Å for Cd", "hse06_gap_eV": 1.39, "r2scan_rvv10_gap_without_spin_orbit_coupling_eV": 1.01, "spin_orbit_coupling_included": true, "bare_ionisation_energy_eV": 6.48, "bare_electron_affinity_eV": 5.09}, "film": {"formula": "Si", "space_group": "Fd-3m", "lattice_lengths_A": [5.431, 5.431, 5.431], "face": "(100)", "cells_in_the_ending": 1, "outer_planes_before_relaxing": "Si, Si at 1.4 Å, Si at 2.7 Å", "note": "The lattice lengths are the unstrained crystal's, and the bare levels the strained film's.", "hse06_gap_eV": 1.12, "r2scan_rvv10_gap_without_spin_orbit_coupling_eV": 0.72, "spin_orbit_coupling_included": false, "bare_ionisation_energy_eV": 5.27, "bare_electron_affinity_eV": 4.15}, "fit": "5 cells of Si(100) on 4 of CdSe(100), with [031] along [01-1], in 74.7 Å² and 159 atoms; the film is strained by +0.6% and +0.6% in the plane and −0.5% along its normal", "values": {"valence_offset_eV": 0.73, "conduction_offset_eV": 0.45, "work_of_separation_J_per_m2": 1.58, "shortest_distance_across_A": 2.28, "interface_dipole_eV": -0.48, "alignment": "staggered (type II), with the lower conduction edge in CdSe and the higher valence edge in Si"}, "standard_errors": {}, "definitions": {"valence_offset_eV": "The film's valence edge less the substrate's.", "conduction_offset_eV": "The film's conduction edge less the substrate's.", "work_of_separation_J_per_m2": "The energy to part the interface into two relaxed slabs, with the film still strained.", "shortest_distance_across_A": "The shortest distance between an atom of the substrate and one of the film.", "interface_dipole_eV": "How far joining raises the film's levels against the substrate's, from where a common vacuum level puts them."}, "search": ["the learned potential PET-MAD, with D3's dispersion, relaxed 32 placings of 2 pairs of endings, and has a work of separation of 1.55 J/m² for this one", "CdSe(100) is made neutral by a partly filled outer plane, and ends, before relaxing and in 2 cells of its face, in Se, Cd₂ at 1.5 Å", "Si ends, before relaxing and in one cell of its face, in Si, Si at 1.4 Å, Si at 2.7 Å", "the far face of Si, away from the interface, is capped with hydrogen, which the count of atoms includes"], "other_endings": ["in the same DFT with CdSe ending in Cd, Se₂ at 1.5 Å, which ranks 0.16 J/m² behind: valence offset +1.31 eV, conduction offset +1.03 eV, dipole +0.75 eV and work of separation 1.13 J/m², with a bare ionisation energy of 5.83 eV for CdSe and Si–Se nearest across (its joined cell's furthest atom, of Cd, moved 1.36 Å; less sure, for charge in r²SCAN's own bands, a rearranged joined cell and a rearranged bare slab)"], "bonding": "shortest distance across 2.28 Å (Si–Se, the film's atom first); contacts within 1.17 times their covalent radii and 0.7 Å of both atoms' shortest: Si–Se 4.0 per nm² at 2.28–2.45 Å, Si–Cd 4.0 per nm² at 2.51–2.60 Å", "structure": {"cell_A": [[0.0, 8.642, 0.0], [-8.642, 0.0, 0.0], [0.0, 0.0, 61.44]], "symbols": "Se Cd Cd Se Se Cd Cd Se Se Cd Cd Se Se Cd Cd Se Se Cd Cd Se Se Cd Cd Se Se Cd Cd Se Se Cd Cd Se Se Cd Cd Se Se Cd Cd Se Se Cd Cd Se Se Cd Cd Se Se Cd Cd Se Se Cd Cd Se Se Cd Cd Se Se Cd Cd Se Si Si Si Si Si Si Si Si Si Si Si Si Si Si Si Si Si H H Si Si Si Si Si Si Si Si Si Si Si Si Si Si Si Si Si H H Si Si Si Si Si Si Si Si Si Si Si Si Si Si Si Si Si H H Si Si Si Si Si Si Si Si Si Si Si Si Si Si Si Si Si H H Si Si Si Si Si Si Si Si Si Si Si Si Si Si Si Si Si H H", "substrate_atoms": 64, "positions_from_the_learned_potential_A": [[-6.5, 4.31, 6.52], [-2.17, 7.0, 8.41], [-2.16, 1.64, 8.39], [-0.01, 2.16, 9.86], [-0.0, 6.48, 9.85], [-4.3, 4.32, 11.4], [-0.02, 4.33, 11.4], [-6.48, 4.32, 12.92], [-2.16, 4.32, 12.92], [-6.48, 2.16, 14.45], [-2.16, 2.16, 14.45], [-0.0, 2.16, 15.97], [0.0, 6.48, 15.97], [-0.0, 0.0, 17.5], [0.0, 4.32, 17.5], [-6.48, 4.32, 19.03], [-2.16, 4.32, 19.03], [-2.16, 6.48, 20.56], [-2.16, 2.16, 20.56], [0.0, 2.16, 22.09], [0.0, 6.48, 22.09], [-0.0, 0.0, 23.61], [0.0, 4.32, 23.61], [-6.48, 4.32, 25.14], [-2.16, 4.32, 25.14], [-6.59, 2.14, 26.6], [-6.57, 6.47, 26.67], [-8.6, 2.02, 28.3], [-8.63, 6.44, 28.41], [-0.29, 8.57, 30.02], [-8.52, 4.21, 29.94], [-2.48, 3.28, 30.44], [-2.18, 8.63, 6.52], [-6.49, 2.68, 8.41], [-6.48, 5.97, 8.39], [-4.33, 6.48, 9.86], [-4.32, 2.16, 9.85], [-8.62, 0.0, 11.4], [-4.34, 0.01, 11.4], [-2.16, 0.0, 12.92], [-6.48, 8.64, 12.92], [-2.16, 6.48, 14.45], [-6.48, 6.48, 14.45], [-4.32, 6.48, 15.97], [-4.32, 2.16, 15.97], [-4.32, 4.32, 17.5], [-4.32, 0.0, 17.5], [-2.16, 0.0, 19.03], [-6.48, 0.0, 19.03], [-6.48, 2.16, 20.56], [-6.48, 6.48, 20.56], [-4.32, 6.48, 22.09], [-4.32, 2.16, 22.09], [-4.32, 4.32, 23.61], [-4.32, 0.0, 23.61], [-2.16, 0.0, 25.14], [-6.48, 0.0, 25.14], [-2.01, 6.47, 26.63], [-2.13, 2.16, 26.71], [-4.26, 6.55, 28.09], [-4.43, 2.63, 27.95], [-3.85, 5.44, 30.48], [-4.5, 0.33, 28.9], [-5.83, 0.04, 31.21], [-6.14, 1.45, 53.98], [-6.99, 3.18, 52.65], [-0.08, 2.31, 51.31], [-7.85, 0.59, 49.95], [-6.12, 1.45, 48.61], [-6.99, 3.18, 47.26], [-0.08, 2.31, 45.91], [-7.85, 0.58, 44.56], [-6.12, 1.45, 43.21], [-6.99, 3.18, 41.85], [-0.08, 2.31, 40.5], [-7.85, 0.58, 39.15], [-6.12, 1.45, 37.8], [-6.91, 3.21, 36.48], [-0.06, 2.32, 35.29], [-7.97, 0.64, 33.86], [-6.35, 1.9, 32.72], [-5.13, 1.95, 54.92], [-7.16, 0.93, 54.89], [-2.68, 3.17, 53.98], [-3.53, 4.91, 52.65], [-5.26, 4.04, 51.31], [-4.4, 2.31, 49.95], [-2.67, 3.18, 48.61], [-3.53, 4.9, 47.26], [-5.26, 4.04, 45.91], [-4.4, 2.31, 44.56], [-2.67, 3.18, 43.21], [-3.53, 4.9, 41.85], [-5.26, 4.04, 40.5], [-4.4, 2.31, 39.15], [-2.67, 3.18, 37.8], [-3.46, 4.95, 36.42], [-5.18, 4.1, 35.1], [-4.32, 2.32, 33.81], [-2.27, 2.56, 32.59], [-1.68, 3.68, 54.92], [-3.71, 2.66, 54.89], [-4.41, 6.63, 53.98], [-5.26, 8.37, 52.65], [-6.99, 7.5, 51.31], [-6.13, 5.77, 49.95], [-4.4, 6.63, 48.61], [-5.26, 8.36, 47.26], [-6.99, 7.5, 45.91], [-6.12, 5.77, 44.56], [-4.4, 6.63, 43.21], [-5.26, 8.36, 41.85], [-6.99, 7.5, 40.5], [-6.12, 5.77, 39.15], [-4.4, 6.63, 37.8], [-5.33, 8.31, 36.43], [-7.05, 7.43, 35.02], [-6.15, 5.69, 33.63], [-4.59, 6.92, 32.35], [-3.41, 7.13, 54.92], [-5.43, 6.12, 54.89], [-0.95, 8.36, 53.98], [-1.81, 1.45, 52.65], [-3.53, 0.59, 51.31], [-2.67, 7.5, 49.95], [-0.94, 8.36, 48.61], [-1.8, 1.45, 47.26], [-3.53, 0.58, 45.91], [-2.67, 7.5, 44.56], [-0.94, 8.36, 43.21], [-1.8, 1.45, 41.85], [-3.53, 0.58, 40.5], [-2.67, 7.5, 39.15], [-0.94, 8.36, 37.8], [-1.84, 1.44, 36.51], [-3.57, 0.56, 35.17], [-2.71, 7.63, 33.64], [-1.2, 0.38, 32.42], [-8.59, 0.22, 54.92], [-1.98, 7.84, 54.89], [-7.87, 4.9, 53.98], [-0.08, 6.64, 52.65], [-1.8, 5.77, 51.31], [-0.94, 4.04, 49.95], [-7.85, 4.9, 48.61], [-0.08, 6.63, 47.26], [-1.8, 5.77, 45.91], [-0.94, 4.04, 44.56], [-7.85, 4.9, 43.21], [-0.08, 6.63, 41.85], [-1.8, 5.77, 40.5], [-0.94, 4.04, 39.15], [-7.85, 4.9, 37.8], [-0.11, 6.62, 36.41], [-1.77, 5.78, 34.92], [-0.76, 3.93, 33.75], [-7.48, 4.13, 32.32], [-6.86, 5.4, 54.92], [-0.25, 4.39, 54.89]], "relaxed_positions_A": [[-6.5, 4.31, 6.52], [-2.17, 7.0, 8.41], [-2.16, 1.64, 8.39], [-0.01, 2.16, 9.86], [-0.0, 6.48, 9.85], [-4.3, 4.32, 11.4], [-0.02, 4.33, 11.4], [-6.48, 4.32, 12.92], [-2.16, 4.32, 12.92], [-6.48, 2.16, 14.45], [-2.16, 2.16, 14.45], [0.0, 2.16, 15.97], [0.0, 6.48, 15.97], [0.0, 0.0, 17.5], [0.0, 4.32, 17.5], [-6.48, 4.32, 19.03], [-2.16, 4.32, 19.03], [-2.16, 6.48, 20.56], [-2.16, 2.16, 20.56], [0.0, 2.16, 22.09], [0.0, 6.48, 22.09], [0.0, 0.0, 23.61], [0.0, 4.32, 23.61], [-6.48, 4.32, 25.14], [-2.16, 4.32, 25.14], [-6.59, 2.15, 26.61], [-6.58, 6.47, 26.68], [-8.6, 2.02, 28.29], [-8.63, 6.44, 28.41], [-0.27, 8.59, 30.03], [-8.52, 4.2, 29.95], [-2.46, 3.3, 30.45], [-2.18, 8.63, 6.52], [-6.49, 2.68, 8.41], [-6.48, 5.97, 8.39], [-4.33, 6.48, 9.86], [-4.32, 2.16, 9.85], [-8.62, 0.0, 11.4], [-4.34, 0.01, 11.4], [-2.16, 0.0, 12.92], [-6.48, 8.64, 12.92], [-2.16, 6.48, 14.45], [-6.48, 6.48, 14.45], [-4.32, 6.48, 15.97], [-4.32, 2.16, 15.97], [-4.32, 4.32, 17.5], [-4.32, 0.0, 17.5], [-2.16, 0.0, 19.03], [-6.48, 0.0, 19.03], [-6.48, 2.16, 20.56], [-6.48, 6.48, 20.56], [-4.32, 6.48, 22.09], [-4.32, 2.16, 22.09], [-4.32, 4.32, 23.61], [-4.32, 0.0, 23.61], [-2.16, 0.0, 25.14], [-6.48, 0.0, 25.14], [-2.0, 6.47, 26.65], [-2.13, 2.16, 26.72], [-4.26, 6.53, 28.09], [-4.42, 2.62, 27.95], [-3.87, 5.43, 30.47], [-4.5, 0.32, 28.9], [-5.84, 0.04, 31.21], [-6.13, 1.45, 53.98], [-6.99, 3.18, 52.66], [-0.07, 2.32, 51.31], [-7.85, 0.59, 49.96], [-6.12, 1.45, 48.61], [-6.98, 3.18, 47.26], [-0.07, 2.32, 45.91], [-7.85, 0.59, 44.56], [-6.12, 1.45, 43.21], [-6.98, 3.18, 41.86], [-0.07, 2.32, 40.51], [-7.85, 0.59, 39.16], [-6.12, 1.45, 37.81], [-6.91, 3.21, 36.48], [-0.06, 2.33, 35.29], [-7.97, 0.65, 33.86], [-6.35, 1.9, 32.71], [-5.13, 1.95, 54.92], [-7.16, 0.94, 54.9], [-2.68, 3.18, 53.98], [-3.53, 4.91, 52.66], [-5.26, 4.05, 51.31], [-4.39, 2.32, 49.96], [-2.66, 3.18, 48.61], [-3.53, 4.91, 47.26], [-5.26, 4.04, 45.91], [-4.39, 2.32, 44.56], [-2.66, 3.18, 43.21], [-3.53, 4.91, 41.86], [-5.26, 4.04, 40.51], [-4.39, 2.32, 39.16], [-2.66, 3.18, 37.81], [-3.45, 4.95, 36.42], [-5.17, 4.11, 35.1], [-4.32, 2.32, 33.81], [-2.28, 2.56, 32.6], [-1.67, 3.68, 54.92], [-3.7, 2.66, 54.9], [-4.4, 6.64, 53.98], [-5.26, 8.37, 52.66], [-6.98, 7.5, 51.31], [-6.12, 5.78, 49.96], [-4.39, 6.64, 48.61], [-5.26, 8.37, 47.26], [-6.98, 7.5, 45.91], [-6.12, 5.77, 44.56], [-4.39, 6.64, 43.21], [-5.26, 8.37, 41.86], [-6.98, 7.5, 40.51], [-6.12, 5.77, 39.16], [-4.39, 6.64, 37.81], [-5.32, 8.32, 36.43], [-7.06, 7.43, 35.02], [-6.17, 5.69, 33.63], [-4.6, 6.91, 32.37], [-3.4, 7.14, 54.92], [-5.43, 6.12, 54.9], [-0.95, 8.36, 53.98], [-1.8, 1.46, 52.66], [-3.53, 0.59, 51.31], [-2.66, 7.5, 49.96], [-0.93, 8.37, 48.61], [-1.8, 1.45, 47.26], [-3.53, 0.59, 45.91], [-2.66, 7.5, 44.56], [-0.93, 8.37, 43.21], [-1.8, 1.45, 41.86], [-3.53, 0.59, 40.51], [-2.66, 7.5, 39.16], [-0.93, 8.37, 37.81], [-1.84, 1.44, 36.51], [-3.57, 0.56, 35.16], [-2.71, 7.62, 33.64], [-1.21, 0.38, 32.42], [-8.59, 0.22, 54.92], [-1.97, 7.85, 54.9], [-7.86, 4.91, 53.98], [-0.07, 6.64, 52.66], [-1.8, 5.78, 51.31], [-0.94, 4.05, 49.96], [-7.85, 4.91, 48.61], [-0.07, 6.64, 47.26], [-1.8, 5.77, 45.91], [-0.93, 4.04, 44.56], [-7.85, 4.91, 43.21], [-0.07, 6.64, 41.86], [-1.8, 5.77, 40.51], [-0.93, 4.04, 39.16], [-7.85, 4.91, 37.81], [-0.11, 6.62, 36.42], [-1.77, 5.78, 34.93], [-0.76, 3.93, 33.76], [-7.47, 4.12, 32.32], [-6.86, 5.41, 54.92], [-0.24, 4.39, 54.9]], "largest_force_eV_per_A": 0.017}, "notes_on_the_results": {"warnings": ["CdSe's bare levels, and so the dipole, are those of its partly filled plane, and may be far from a real surface's. So may the line-up, where the crystals hardly bond.", "The joined cell has rearranged, moving an atom of Cd in CdSe by 1.4 Å, and another search could end elsewhere.", "Alone, the slab of CdSe has rearranged, moving an atom of Cd by 1.8 Å. Its bare levels are that slab's, and the work is measured against it."]}, "run_times": ["structure search with the learned potential PET-MAD and D3 (159 atoms): 296 s on 16 vCPUs (Intel Xeon).", "r²SCAN+rVV10 potentials and edges of a bulk crystal in our DFT code, 2 runs (2 atoms): 5 to 6 s each on 16 vCPUs (Intel Xeon).", "HSE06 band edges of a bulk crystal in our DFT code, 2 runs (2 atoms): 6 to 11 s each on 16 vCPUs (Intel Xeon).", "r²SCAN+rVV10 relaxation of a slab in our DFT code, 5 runs (64 to 159 atoms): 102 to 405 s each on 16 vCPUs (Intel Xeon).", "r²SCAN+rVV10 single point of a slab in our DFT code, 5 runs (64 to 159 atoms): 81 to 621 s each on 16 vCPUs (Intel Xeon)."]}